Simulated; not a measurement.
{"material": "amorphous Si₇₅Y₂₅ oxynitride with 15% N", "family": "silicate, aluminate and oxynitride glasses", "design": {"Al": 0, "Mg": 0, "Sr": 0, "La": 0, "Y": 25, "Sc": 0, "Ta": 0, "Ti": 0, "nitrogen": 15}, "nominal_atomic_percent": {"Si": 27.33, "Y": 9.11, "O": 54.02, "N": 9.53}, "method": "One small cell of this glass, which a learned potential quenched from the melt. r²SCAN in the DFT code relaxed the atoms without spin, in a cell whose volume the potential had set, and HSE06 was run on the result. A gap lies between a cell's highest filled and lowest empty levels at Γ, so tail and defect states count. The formation energy is from the elements' crystals and O₂ and N₂ molecules, with no correction. The quench is many orders of magnitude faster than any real melt's, and the glass has no hydrogen or pores, so a deposited film may be denser or lighter. This composition may crystallise, unmix or lose nitrogen when it is really melted.", "check_against_measurements": "None of these values has been checked against measurements.", "atoms_in_the_cell": {"N": 8, "O": 43, "Si": 23, "Y": 6}, "shows_crystalline_order": false, "formation_energy_ev_per_atom": -2.743, "r2scan_gap_ev": 4.395, "hse06_gap_ev": 5.357, "relaxation": {"converged": true, "steps": 13, "energy_change_ev": -0.279, "largest_force_left_ev_per_angstrom": 0.046}, "structure_from_the_learned_potential": {"cubic_cell_side_angstrom": 10.282, "positions_angstrom": {"N": [[6.774, 3.998, 1.926], [0.755, 6.469, 9.779], [1.685, 1.376, 9.546], [6.003, 7.104, 7.646], [8.052, 6.265, 3.046], [3.363, 0.991, 4.326], [9.094, 8.061, 1.028], [8.297, 7.159, 6.012]], "O": [[5.768, 7.432, 4.634], [9.746, 5.282, 4.936], [9.94, 4.025, 8.97], [1.494, 6.93, 5.129], [7.647, 2.698, 8.42], [4.997, 9.005, 0.284], [5.469, 1.624, 2.723], [2.428, 9.4, 6.231], [5.054, 9.311, 6.147], [7.117, 8.947, 2.397], [4.108, 9.137, 2.791], [7.042, 4.86, 5.04], [8.041, 1.782, 2.964], [3.715, 1.192, 7.156], [4.227, 3.75, 3.916], [0.053, 2.214, 4.193], [9.288, 8.412, 3.848], [8.597, 5.508, 0.462], [0.769, 5.731, 7.285], [8.439, 7.36, 8.866], [3.896, 6.752, 6.427], [7.991, 5.084, 7.627], [2.211, 4.174, 8.892], [1.514, 4.019, 5.531], [2.739, 7.803, 0.962], [1.645, 9.232, 3.836], [9.46, 3.956, 2.398], [5.648, 1.89, 5.289], [0.028, 8.984, 6.103], [2.25, 3.008, 1.027], [9.543, 2.952, 6.645], [3.441, 6.689, 8.99], [1.926, 8.909, 9.004], [1.32, 1.417, 6.287], [5.047, 6.781, 1.846], [4.169, 2.357, 9.43], [7.846, 9.889, 5.508], [6.112, 0.636, 8.696], [7.11, 1.52, 0.596], [4.821, 4.605, 7.858], [2.358, 0.424, 1.752], [0.004, 1.558, 1.637], [8.686, 0.265, 9.171]], "Si": [[4.634, 2.234, 4.071], [8.196, 4.901, 1.923], [7.449, 1.319, 9.285], [5.218, 7.723, 6.134], [2.666, 2.85, 9.703], [1.473, 1.546, 0.97], [1.415, 8.538, 5.283], [8.405, 7.923, 2.559], [0.863, 5.53, 5.692], [2.202, 7.472, 9.736], [7.65, 6.679, 7.539], [9.385, 6.842, 10.225], [4.51, 6.157, 7.856], [4.269, 8.109, 1.466], [6.803, 2.337, 2.014], [2.83, 10.108, 3.159], [0.533, 2.714, 5.633], [2.818, 0.692, 5.941], [0.891, 5.087, 8.766], [8.235, 5.882, 4.781], [8.829, 8.665, 5.4], [9.535, 2.395, 2.813], [8.808, 3.737, 7.871]], "Y": [[7.245, 9.037, 0.108], [6.081, 9.902, 4.286], [5.387, 2.635, 7.395], [3.892, 0.133, 9.135], [0.447, 0.027, 8.196], [5.553, 5.439, 3.471]]}}, "structure_relaxed_by_dft": {"cubic_cell_side_angstrom": 10.282, "positions_angstrom": {"N": [[6.726, 4.029, 1.957], [0.772, 6.377, 9.844], [1.698, 1.311, 9.484], [6.014, 7.058, 7.712], [8.009, 6.295, 3.074], [3.331, 0.99, 4.258], [9.107, 8.06, 1.053], [8.252, 7.167, 6.021]], "O": [[5.68, 7.631, 4.769], [9.711, 5.285, 4.969], [9.956, 3.955, 9.016], [1.486, 6.934, 5.233], [7.654, 2.727, 8.416], [4.999, 9.014, 0.212], [5.462, 1.628, 2.678], [2.38, 9.496, 6.27], [4.996, 9.364, 6.553], [7.168, 8.994, 2.474], [4.122, 9.175, 2.746], [6.976, 4.889, 5.053], [8.052, 1.809, 2.877], [3.637, 1.375, 7.005], [4.243, 3.746, 3.931], [0.026, 2.273, 4.132], [9.319, 8.407, 3.891], [8.534, 5.532, 0.457], [0.728, 5.657, 7.339], [8.518, 7.385, 8.868], [3.873, 6.832, 6.57], [8.011, 5.097, 7.65], [2.246, 4.076, 8.886], [1.496, 4.041, 5.512], [2.735, 7.807, 0.981], [1.689, 9.156, 3.872], [9.43, 4.026, 2.371], [5.65, 1.823, 5.228], [0.009, 8.983, 6.141], [2.441, 2.869, 0.96], [9.502, 3.019, 6.609], [3.471, 6.579, 9.112], [1.941, 8.766, 8.94], [1.229, 1.452, 6.21], [5.092, 6.859, 1.841], [4.256, 2.211, 9.278], [7.823, 9.876, 5.55], [6.251, 0.585, 8.583], [7.076, 1.526, 0.547], [4.802, 4.582, 7.798], [2.21, 0.328, 1.752], [0.03, 1.698, 1.543], [8.764, 0.329, 9.221]], "Si": [[4.639, 2.227, 4.019], [8.14, 4.942, 1.932], [7.496, 1.339, 9.258], [5.196, 7.79, 6.301], [2.767, 2.708, 9.614], [1.505, 1.514, 0.914], [1.402, 8.544, 5.337], [8.434, 7.929, 2.599], [0.826, 5.528, 5.733], [2.208, 7.397, 9.782], [7.674, 6.693, 7.578], [9.394, 6.826, 10.246], [4.512, 6.122, 7.924], [4.282, 8.14, 1.422], [6.778, 2.365, 1.982], [2.807, 10.071, 3.124], [0.468, 2.77, 5.582], [2.727, 0.786, 5.856], [0.924, 4.995, 8.816], [8.192, 5.878, 4.805], [8.813, 8.661, 5.423], [9.527, 2.462, 2.736], [8.825, 3.755, 7.892]], "Y": [[7.258, 9.13, 0.242], [6.033, 9.882, 4.379], [5.423, 2.665, 7.304], [4.127, 10.187, 8.673], [0.48, 10.236, 8.237], [5.507, 5.475, 3.47]]}}, "run_times": ["a learned potential's quench at 7 K/ps in LAMMPS, 4 melts to a run, 4 runs (398 atoms): 3,174 to 5,053 s each on 4 vCPUs (AMD EPYC).", "a learned potential's quench of 6 small cells in LAMMPS (77 atoms): 243 s on 4 vCPUs (AMD EPYC).", "r²SCAN relaxation, 6 runs (77 to 82 atoms): 48 to 93 s each on 16 vCPUs (Intel Xeon).", "r²SCAN single point, 6 runs (77 to 82 atoms): 7 to 13 s each on 16 vCPUs (Intel Xeon).", "HSE06 single point, 6 runs (77 to 82 atoms): 16 to 33 s each on 16 vCPUs (Intel Xeon)."]}